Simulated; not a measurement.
{"formula": "GeSbTe3", "space_group": "R-3", "property": "Seebeck coefficient against doping and temperature", "of": {"carriers": "electrons"}, "method": {"name": "Boltzmann equation at a constant relaxation time, on HSE06's bands with spin–orbit coupling, as our own script fitted them to its levels and r²SCAN's", "program": "The DFT code and BoltzTraP2 26.3.1", "known_error": "In our tests on 16 doped crystals with gaps under 1 eV in r²SCAN, it missed 66 measured coefficients by 20 μV/K in the median, and nine in ten by under 70."}, "notes": ["The undoped values hang on the gap, and the coefficient above all on the assumption that electrons and holes have the same relaxation time. At 300 K they hold only for a perfect crystal, since a real one's defects can outnumber so few carriers.", "Each mass is that of one parabolic band with as many electrons and the same conductivity or Seebeck coefficient. Those are of the electrons alone, and count the undoped crystal's own among them.", "The values without an axis are for grains of all orientations side by side.", "While one sign of carrier conducts, the coefficient depends on how the relaxation time changes with energy, and not on its length. The second set of values has scattering in proportion to the density of states, which in doped crystals missed measurements by more, nearly always falling short, and sometimes had the wrong sign.", "Doping only moves the Fermi level in the static crystal's bands, which is crude at 10²¹ per cm³. Phonon drag and polarons are left out, and whether the crystal can be so doped or so heated isn't calculated.", "The remaining notes are on the crystal's structure and ground state.", "The ground state's two gaps alone don't show whether spin–orbit coupling has inverted the bands.", "Without spin–orbit coupling, a narrow gap in r²SCAN+rVV10 of a compound of Sb, Te, Hg or Tl can be too wide as well as too narrow.", "With spin–orbit coupling a gap in r²SCAN+rVV10 is usually too narrow, unless the bands are inverted, so it needn't be nearer the real one than the gap without."], "caution": "Some of these results are doubtful; see the notes after them.", "values": {"net_doping_per_cm3": [1e+18, 1e+19, 1e+20, 1e+21], "seebeck_coefficient_microvolt_per_K": {"300 K": [-208, -77, -72, null], "600 K": [-276, -164, -138, null], "900 K": [-144, -245, -190, null]}, "seebeck_coefficient_with_scattering_by_density_of_states_microvolt_per_K": {"300 K": [-147, -25, 42, null], "600 K": [-222, -69, 28, null], "900 K": [-194, -123, -2, null]}, "seebeck_coefficient_by_axis_microvolt_per_K": {"a": {"300 K": [-210, -79, -66, null], "600 K": [-288, -165, -131, null], "900 K": [-182, -248, -184, null]}, "c": {"300 K": [-193, -63, -127, null], "600 K": [-194, -159, -190, null], "900 K": [42, -221, -232, null]}}, "conductivity_over_relaxation_time_1e18_per_ohm_m_s": {"300 K": [0.27, 2.1, 12, null], "600 K": [0.26, 1.9, 11, null], "900 K": [0.69, 1.5, 9.6, null]}, "conductivity_over_relaxation_time_by_axis_1e18_per_ohm_m_s": {"a": {"300 K": [0.35, 2.9, 16, null], "600 K": [0.34, 2.5, 15, null], "900 K": [0.86, 2.0, 12, null]}, "c": {"300 K": [0.11, 0.7, 3.6, null], "600 K": [0.098, 0.6, 4.0, null], "900 K": [0.35, 0.57, 3.8, null]}}, "undoped_seebeck_coefficient_microvolt_per_K": {"300 K": -364, "600 K": -161, "900 K": -102}, "undoped_seebeck_coefficient_with_scattering_by_density_of_states_microvolt_per_K": {"300 K": -582, "600 K": -295, "900 K": -201}, "undoped_seebeck_coefficient_by_axis_microvolt_per_K": {"a": {"300 K": -475, "600 K": -218, "900 K": -147}, "c": {"300 K": 59, "600 K": 100, "900 K": 100}}, "undoped_conductivity_over_relaxation_time_1e18_per_ohm_m_s": {"300 K": 0.0014, "600 K": 0.12, "900 K": 0.64}, "undoped_conductivity_over_relaxation_time_by_axis_1e18_per_ohm_m_s": {"a": {"300 K": 0.0016, "600 K": 0.14, "900 K": 0.79}, "c": {"300 K": 0.00085, "600 K": 0.062, "900 K": 0.35}}, "undoped_carriers_of_each_sign_per_cm3": {"300 K": 3900000000000000.0, "600 K": 4.1e+17, "900 K": 3e+18}, "fermi_level_above_the_conduction_band_bottom_eV": {"300 K": [0.02, 0.14, 0.36, null], "600 K": [-0.04, 0.1, 0.32, null], "900 K": [-0.06, 0.03, 0.25, null]}, "conductivity_mass_in_electron_masses": {"300 K": [0.1, 0.13, 0.24, null], "600 K": [0.13, 0.15, 0.25, null], "900 K": [0.19, 0.2, 0.29, null]}, "seebeck_mass_in_electron_masses": {"300 K": [0.1, 0.12, 0.54, null], "600 K": [0.13, 0.16, 0.58, null], "900 K": [0.25, 0.29, 0.63, null]}, "highest_power_factor_over_relaxation_time_1e10_W_per_m_K2_s": {"300 K": 21, "600 K": 45, "900 K": 59}, "doping_at_that_power_factor_per_cm3": {"300 K": 4e+20, "600 K": 5e+20, "900 K": 5e+20}, "seebeck_coefficient_at_that_power_factor_microvolt_per_K": {"300 K": -72, "600 K": -110, "900 K": -135}, "with_a_coefficient_of_at_least_100_microvolt_per_K": {"highest_power_factor_over_relaxation_time_1e10_W_per_m_K2_s": {"300 K": 1.4}, "doping_at_that_power_factor_per_cm3": {"300 K": 4e+18}, "seebeck_coefficient_at_that_power_factor_microvolt_per_K": {"300 K": -124}}, "gap_of_these_bands_eV": 0.33}, "structure": {"cell": {"a": 7.268, "c": 21.449}, "sites": [["Ge", "6c", 0, 0, 0.056], ["Sb", "6c", 0, 0, 0.3337], ["Te", "18f", 0.0023, 0.342, 0.9079]], "relaxed_in": "r²SCAN+rVV10", "starting_structure": "a guess, made by putting other elements into another crystal's structure, and relaxing or resizing it with learned potentials"}, "ground_state": {"method": "r²SCAN+rVV10", "program": "dft", "energy_above_hull_meV_per_atom": 0, "magnetic_order": "none"}, "notes_on_the_results": {"notes": ["The bands are r²SCAN's, corrected by a fit to HSE06's own levels at 34 k-points. Near the edges the fit misses a point that is left out of it by about 3 meV, on average.", "The bands have a gap of 0.33 eV, against a gap of 0.21 eV in r²SCAN with spin–orbit coupling.", "Within 0.3 eV of their bottom, the conduction bands have minima at the zone-boundary point k = (0, 0, 1.5) (one valley). Here k is in the reciprocal axes of the conventional cell. Valleys with a barrier of under 15 meV between them count as one. Where two bands cross, the interpolation can make the crossing look like a valley.", "The sums count the calculated bands' states within 1.2 eV of the band edges, with BoltzTraP2's limit on the Fermi function's argument (fd._FD_XMAX) set to 60. For the second set, our script finds the mean squared velocity at each energy in bins of 0.005 meV, on up to eight randomly shifted k-meshes.", "BoltzTraP2 interpolated the bands from 238 k-points that symmetry leaves distinct, and misses further points near the edges by about 1 meV. As a check, the sums were repeated with those further points in the interpolation, with other random shifts. That changes the given tables of Seebeck coefficients and conductivities by 2% or less, with a coefficient's size taken as at least 86 μV/K and at most 500.", "The undoped crystal's own electrons and holes change the coefficient by 10 μV/K or more up to 10¹⁸ per cm³ at 600 K and up to 10¹⁹ at 900 K, and the second set's often at heavier doping and lower temperature too. Those values hang on the gap, and on giving electrons and holes the same relaxation time.", "A null Seebeck coefficient at one doping is where the Fermi level would lie over 0.5 eV beyond the gap, which wasn't calculated.", "The highest power factor is sought among the dopings of 10¹⁷ to 10²¹ per cm³ that give the coefficient the carriers' own sign, and leave the Fermi level within 0.5 eV of the gap. At 300 K its coefficient is under 100 μV/K in size, so the carriers' own conduction of heat would leave a poor thermoelectric.", "The remaining notes are on the crystal's structure and ground state.", "An estimate puts this formula's other structure higher. It rests on a stored DFT result in the DFT code's r²SCAN+D4, shifted by a fit to the scale of the DFT code's r²SCAN+rVV10. Only the shift depends on a structure that a learned potential relaxed."]}, "run_times": {"this_property": ["r²SCAN single point, 2 runs (10 atoms): 8 s (32 k-points) and 15 s (5×5×5 k-mesh) on 4 vCPUs (AMD EPYC).", "r²SCAN single point with band energies (10 atoms, 81 k-points, bands at 90 k-points): 10 s on 16 vCPUs (AMD EPYC).", "r²SCAN single point with band energies, 5 runs (10 atoms, 81 k-points): from 11 s (bands at 14 k-points) to 21 s (bands at 30 k-points) on 4 vCPUs (AMD EPYC), summing to 84 s.", "r²SCAN+SOC single point with band energies, 8 runs (10 atoms, 4×4×4 k-mesh): from 12 s (bands at 4 k-points) to 41 s (bands at 68 k-points) on 16 vCPUs (AMD EPYC), summing to 3.3 min.", "Gaussian-process model of a hybrid's correction to the bands, 3 runs: 1 s each on 4 vCPUs (AMD EPYC), summing to 3 s.", "HSE06+SOC single point with band energies, 3 runs (10 atoms, 16 k-points, light settings): from 1.8 min to 2.2 min (both of those: bands at 9 k-points) on 32 vCPUs (AMD EPYC), summing to 5.9 min.", "BoltzTraP2, band interpolation and Boltzmann transport, 2 runs (10 atoms, 5 bands): 19 s (270 irreducible k-points) and 20 s (238 irreducible k-points) on 4 vCPUs (AMD EPYC).", "BoltzTraP2, band interpolation and search for valleys (10 atoms, 5 bands, 238 irreducible k-points): 7 s on 4 vCPUs (AMD EPYC).", "Together these used 4.3 vCPU-hours."]}}